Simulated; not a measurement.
{"material": "I4/mmm RbAgO(110) on P-3m1 Sm₂O₂Se(01-11)", "family": "junctions of semiconductors and insulators", "design": {"substrate": "Sm2O2Se", "film": "RbAgO", "fit": 1}, "method": "One abrupt interface between two stoichiometric slabs in vacuum, at 0 K, with the film strained to the substrate. Indices are on the axes of each space group's standard setting. Each crystal was relaxed beforehand in r²SCAN+rVV10 in VASP. The learned potential PET-MAD ranked its faces and endings, and with D3 chose the arrangement, and but for magnetic metals and some other magnets set the film's thinning and inner displacements and each slab's far face, which DFT holds as they are. r²SCAN+rVV10 in our DFT code (PAW, 480 eV, dipole correction) relaxed up to 6 Å on each side of the interface, and the same atoms of each slab alone, for up to three pairs of endings. The values are those of the pair with the highest work of separation less the cost of its two cuts, which is the potential's less what the bare slabs gain in DFT. Band edges are those of the unstrained bulk crystals in HSE06, plus any spin–orbit shift from r²SCAN in VASP, lined up by the atoms' potentials in each slab's middle, and followed to the interface along any field there.", "check_against_measurements": {"summary": "The valence offsets were compared with published measurements on 103 pairs, whatever face was measured, and the conduction offsets on 40, many of them derived from measured gaps. They were 0.91 and 0.93 eV off (root mean square). Half of the valence offsets were within 0.38 eV, but 19 missed by over 1 eV, and the worst by 3.9 eV. Sorted afterwards, those with a face that is said to be made neutral by a partly filled plane, or with a warning of a field, did no better than predicting no change, and those with a gap of over 6 eV were about 1.2 eV off. The work and the dipole are unchecked. About a fifth of the library was added after this comparison: most of its magnets, ordered alloys and semimetals, every crystal of over 24 atoms, and those with Pr, Nd or a noble gas.", "properties": {"valence offset": {"bar": "missed, with a mean error in a change of 0.92 eV, against a bar of 0.35 and 1.76 for predicting no change", "least_change_taken_as_resolved": "0.95 eV"}, "conduction offset": {"bar": "missed, with a mean error in a change of 0.70 eV, against a bar of 0.35 and 1.42 for predicting no change", "least_change_taken_as_resolved": "0.95 eV"}}}, "known_limit": "Where our DFT code holds a lanthanide's 4f shell in the core, it uses pslibrary's PAW files with an added f projector. That projector was set by agreement with VASP, so a repeat in VASP isn't wholly independent. Our DFT code often warns that a k-mesh, which is shifted off Γ, lacks the crystal's symmetry. For 107 bulk crystals with that warning, the HSE06 gaps were within 0.1 eV of VASP's. Its effect on the slabs is untested.", "warnings": ["The 4f electrons of Sm are held in the core, as for a trivalent atom, by pslibrary's PAW files with an added f projector that was set by agreement with VASP.", "Nothing tests how far the two crystals would react in time, or whether this interface could be grown. Other faces, endings or oxygen contents can give very different values."], "substrate": {"formula": "Sm2O2Se", "space_group": "P-3m1", "lattice_lengths_A": [3.927, 3.927, 6.93], "face": "(01-11)", "cells_in_the_ending": 1, "outer_planes_before_relaxing": "O, Sm₂Se at 0.9 Å, O at 1.8 Å", "on_the_relaxed_bare_face": "each element's outermost atom lies at a depth of 0.0 Å for O, 0.5 Å for Se and 0.6 Å for Sm", "hse06_gap_eV": 2.97, "r2scan_rvv10_gap_without_spin_orbit_coupling_eV": 2.46, "spin_orbit_coupling_included": true, "bare_ionisation_energy_eV": 5.16, "bare_electron_affinity_eV": 2.19}, "film": {"formula": "RbAgO", "space_group": "I4/mmm", "lattice_lengths_A": [9.968, 9.968, 5.746], "face": "(110)", "cells_in_the_ending": 1, "outer_planes_before_relaxing": "Rb₂AgO₂, Ag₂ at 2.2 Å", "on_the_relaxed_bare_face": "each element's outermost atom lies at a depth of 0.0 Å for Rb, 0.3 Å for Ag and 0.3 Å for O", "note": "The lattice lengths are the unstrained crystal's, and the bare levels the strained film's.", "hse06_gap_eV": 2.88, "r2scan_rvv10_gap_without_spin_orbit_coupling_eV": 1.83, "spin_orbit_coupling_included": true, "bare_ionisation_energy_eV": 4.03, "bare_electron_affinity_eV": 1.15}, "fit": "3 cells of RbAgO(110) on 4 of Sm₂O₂Se(01-11), with [1-1-1] along [2-1-10], in 121.3 Å² and 228 atoms; the film is strained by +4.8% and −4.8% in the plane and +0.1% along its normal", "values": {"valence_offset_eV": -1.03, "conduction_offset_eV": -1.12, "work_of_separation_J_per_m2": 0.49, "shortest_distance_across_A": 2.47, "interface_dipole_eV": -2.16, "alignment": "staggered (type II), with the lower conduction edge in RbAgO and the higher valence edge in Sm₂O₂Se"}, "standard_errors": {}, "definitions": {"valence_offset_eV": "The film's valence edge less the substrate's.", "conduction_offset_eV": "The film's conduction edge less the substrate's.", "work_of_separation_J_per_m2": "The energy to part the interface into two relaxed slabs, with the film still strained.", "shortest_distance_across_A": "The shortest distance between an atom of the substrate and one of the film.", "interface_dipole_eV": "How far joining raises the film's levels against the substrate's, from where a common vacuum level puts them."}, "search": ["the learned potential PET-MAD, with D3's dispersion, relaxed 32 placings, and has a work of separation of 0.56 J/m² for this one", "Sm₂O₂Se ends, before relaxing and in one cell of its face, in O, Sm₂Se at 0.9 Å, O at 1.8 Å", "RbAgO ends, before relaxing and in one cell of its face, in Rb₂AgO₂, Ag₂ at 2.2 Å", "the potential has no spin, and was given Y in place of Sm"], "other_endings": [], "bonding": "shortest distance across 2.47 Å (Ag–O, the film's atom first); contacts within 1.17 times their covalent radii and 0.7 Å of both atoms' shortest: Ag–O 0.8 per nm² at 2.47 Å, O–Sm 2.5 per nm² at 2.49–2.62 Å, Rb–O 3.3 per nm² at 2.66–3.10 Å, Ag–Se 0.8 per nm² at 2.95 Å, Rb–Se 2.5 per nm² at 3.14–3.43 Å, Rb–Sm 1.6 per nm² at 3.48–3.67 Å, Ag–Sm 0.8 per nm² at 3.61 Å", "structure": {"cell_A": [[-7.854, 0.0, 0.0], [0.0, -15.439, 0.0], [0.0, 0.0, 50.4]], "symbols": "O Sm Se Sm O O Sm Se Sm O O Sm Se Sm O O Sm Se Sm O O Sm Se Sm O O Sm Se Sm O O Sm Se Sm O O Sm Se Sm O O Sm Se Sm O O Sm Se Sm O O Sm Se Sm O O Sm Se Sm O O Sm Se Sm O O Sm Se Sm O O Sm Se Sm O O Sm Se Sm O O Sm Se Sm O O Sm Se Sm O O Sm Se Sm O O Sm Se Sm O O Sm Se Sm O O Sm Se Sm O O Sm Se Sm O O Sm Se Sm O Rb Rb Ag O O Ag Ag O O Ag Rb Rb Rb Rb Ag O O Ag Ag O O Ag Rb Rb Rb Rb Ag O O Ag Ag O O Ag Rb Rb Rb Rb Ag O O Ag Ag O O Ag Rb Rb Rb Rb Ag O O Ag Ag O O Ag Rb Rb Rb Rb Ag O O Ag Ag O O Ag Rb Rb Rb Rb Ag O O Ag Ag O O Ag Rb Rb Rb Rb Ag O O Ag Ag O O Ag Rb Rb Rb Rb Ag O O Ag Ag O O Ag Rb Rb", "substrate_atoms": 120, "positions_from_the_learned_potential_A": [[-1.96, -4.63, 6.73], [-3.93, -5.59, 7.25], [-3.93, -0.32, 7.15], [-1.96, -2.61, 7.61], [-3.93, -3.55, 8.31], [-3.93, -6.15, 9.42], [-1.96, -7.16, 10.09], [-1.96, -1.75, 10.31], [-3.93, -4.1, 10.45], [-1.96, -5.08, 11.13], [-1.96, -7.62, 12.32], [-1.96, -0.93, 13.08], [-3.93, -3.23, 13.21], [-1.96, -5.52, 13.35], [-3.93, -6.55, 14.1], [-1.96, -1.39, 15.37], [-3.93, -2.42, 16.13], [-1.96, -4.72, 16.26], [-3.93, -7.02, 16.4], [-3.93, -0.33, 17.16], [-3.93, -2.87, 18.33], [-1.97, -3.79, 19.03], [-3.93, -6.19, 19.11], [-3.91, -0.79, 19.38], [-1.96, -1.79, 20.05], [-1.99, -4.4, 21.17], [-3.98, -5.33, 21.72], [-5.93, -7.53, 22.2], [-2.03, -2.42, 22.41], [-4.04, -3.34, 22.56], [-0.0, -12.35, 6.73], [-1.97, -13.31, 7.25], [-1.96, -8.04, 7.15], [-0.0, -10.33, 7.61], [-1.96, -11.27, 8.31], [-1.96, -13.87, 9.42], [-0.0, -14.88, 10.09], [-0.0, -9.47, 10.31], [-1.96, -11.82, 10.45], [-7.85, -12.8, 11.13], [-0.0, -15.34, 12.32], [-7.85, -8.65, 13.08], [-1.96, -10.94, 13.21], [-0.0, -13.24, 13.35], [-1.96, -14.27, 14.1], [-0.0, -9.11, 15.37], [-1.96, -10.14, 16.13], [0.0, -12.44, 16.26], [-1.96, -14.74, 16.4], [-1.96, -8.05, 17.16], [-1.97, -10.6, 18.37], [-7.81, -11.6, 19.07], [-1.96, -13.88, 19.2], [-1.98, -8.54, 19.35], [-0.0, -9.5, 20.04], [-7.81, -12.09, 21.25], [-1.88, -13.04, 21.91], [-3.89, -15.41, 22.2], [-0.01, -10.0, 22.18], [-1.86, -11.02, 22.88], [-5.89, -4.63, 6.73], [-0.0, -5.59, 7.25], [-7.85, -0.32, 7.15], [-5.89, -2.61, 7.61], [-0.0, -3.55, 8.31], [-7.85, -6.15, 9.42], [-5.89, -7.16, 10.09], [-5.89, -1.75, 10.31], [-7.85, -4.1, 10.45], [-5.89, -5.08, 11.13], [-5.89, -7.62, 12.32], [-5.89, -0.93, 13.08], [-0.0, -3.23, 13.21], [-5.89, -5.52, 13.35], [-7.85, -6.55, 14.1], [-5.89, -1.39, 15.37], [-7.85, -2.42, 16.13], [-5.89, -4.72, 16.26], [-0.0, -7.02, 16.4], [-7.85, -0.33, 17.16], [-0.02, -2.86, 18.32], [-5.91, -3.83, 18.94], [-0.03, -6.2, 19.11], [-0.02, -0.78, 19.37], [-5.91, -1.79, 19.97], [-5.95, -4.39, 21.04], [-0.01, -5.31, 21.73], [-1.98, -7.52, 22.31], [-5.95, -2.38, 22.08], [-0.0, -3.35, 22.73], [-3.93, -12.35, 6.73], [-5.89, -13.31, 7.25], [-5.89, -8.04, 7.15], [-3.93, -10.33, 7.61], [-5.89, -11.27, 8.31], [-5.89, -13.87, 9.42], [-3.93, -14.88, 10.09], [-3.93, -9.47, 10.31], [-5.89, -11.82, 10.45], [-3.93, -12.8, 11.13], [-3.93, -15.34, 12.32], [-3.93, -8.65, 13.08], [-5.89, -10.94, 13.21], [-3.93, -13.24, 13.35], [-5.89, -14.27, 14.1], [-3.93, -9.11, 15.37], [-5.89, -10.14, 16.13], [-3.93, -12.44, 16.26], [-5.89, -14.74, 16.4], [-5.89, -8.05, 17.16], [-5.87, -10.59, 18.37], [-3.94, -11.56, 19.16], [-5.87, -13.9, 19.26], [-5.86, -8.53, 19.37], [-3.91, -9.5, 20.13], [-3.87, -12.08, 21.39], [-5.79, -12.96, 22.26], [-7.82, -15.43, 22.31], [-3.88, -9.96, 22.5], [-5.92, -10.8, 22.77], [-0.03, -1.76, 43.67], [-3.58, -0.18, 43.67], [-7.05, -13.83, 43.36], [-1.14, -14.49, 43.33], [-2.48, -2.88, 43.33], [-2.48, -2.82, 41.29], [-1.12, -14.57, 41.29], [-2.51, -2.8, 39.24], [-1.08, -14.61, 39.24], [-7.03, -13.85, 39.24], [-3.68, -0.17, 39.08], [-7.77, -1.8, 39.08], [-1.23, -14.67, 36.45], [-2.37, -2.74, 36.45], [-0.49, -11.27, 36.28], [-7.63, -1.73, 36.28], [-3.82, -0.23, 36.28], [-3.81, -0.21, 34.23], [-7.64, -1.76, 34.24], [-3.82, -0.22, 32.19], [-7.63, -1.74, 32.19], [-0.49, -11.27, 32.19], [-2.37, -2.74, 32.02], [-1.22, -14.67, 32.02], [-7.77, -1.8, 29.39], [-3.68, -0.17, 29.39], [-7.0, -13.86, 29.13], [-1.05, -14.57, 29.34], [-2.44, -2.79, 29.03], [-2.4, -2.78, 26.97], [-1.21, -14.53, 27.3], [-2.3, -2.72, 24.84], [-1.5, -14.47, 25.31], [-7.47, -13.84, 24.85], [-3.83, -0.22, 25.31], [-7.64, -1.74, 25.26], [-5.27, -6.91, 43.67], [-0.96, -5.32, 43.67], [-4.43, -3.53, 43.36], [-6.37, -4.19, 43.33], [-7.72, -8.03, 43.33], [-7.72, -7.96, 41.29], [-6.36, -4.27, 41.29], [-7.75, -7.94, 39.24], [-6.32, -4.31, 39.24], [-4.42, -3.55, 39.24], [-1.06, -5.31, 39.08], [-5.15, -6.95, 39.08], [-6.46, -4.37, 36.45], [-7.61, -7.89, 36.45], [-5.73, -0.98, 36.28], [-5.01, -6.88, 36.28], [-1.2, -5.37, 36.28], [-1.19, -5.35, 34.23], [-5.03, -6.91, 34.24], [-1.2, -5.37, 32.19], [-5.01, -6.89, 32.19], [-5.73, -0.98, 32.19], [-7.61, -7.89, 32.02], [-6.46, -4.37, 32.02], [-5.15, -6.95, 29.39], [-1.06, -5.31, 29.39], [-4.34, -3.54, 29.2], [-6.26, -4.27, 29.31], [-7.81, -7.99, 29.34], [-7.82, -8.01, 27.3], [-6.21, -4.26, 27.27], [-7.76, -8.05, 25.29], [-6.14, -4.26, 25.24], [-4.23, -3.56, 25.03], [-0.8, -5.31, 25.1], [-5.22, -6.96, 25.26], [-2.65, -12.05, 43.67], [-6.19, -10.47, 43.67], [-1.81, -8.68, 43.36], [-3.75, -9.34, 43.33], [-5.1, -13.17, 43.33], [-5.1, -13.11, 41.29], [-3.74, -9.42, 41.29], [-5.13, -13.09, 39.24], [-3.7, -9.46, 39.24], [-1.8, -8.7, 39.24], [-6.3, -10.46, 39.08], [-2.53, -12.09, 39.08], [-3.84, -9.52, 36.45], [-4.99, -13.03, 36.45], [-3.11, -6.13, 36.28], [-2.39, -12.03, 36.28], [-6.44, -10.52, 36.28], [-6.42, -10.5, 34.23], [-2.41, -12.05, 34.24], [-6.44, -10.52, 32.19], [-2.39, -12.03, 32.19], [-3.11, -6.13, 32.19], [-4.99, -13.03, 32.02], [-3.84, -9.52, 32.02], [-2.53, -12.09, 29.39], [-6.3, -10.46, 29.39], [-1.87, -8.72, 29.23], [-3.76, -9.46, 29.02], [-5.11, -13.15, 28.78], [-5.46, -13.23, 26.74], [-3.68, -9.42, 26.96], [-5.51, -13.18, 24.57], [-3.81, -9.51, 24.83], [-1.84, -8.71, 24.97], [-6.4, -10.47, 25.4], [-2.75, -12.08, 25.32]], "relaxed_positions_A": [[-1.96, -4.63, 6.73], [-3.93, -5.59, 7.25], [-3.93, -0.32, 7.15], [-1.96, -2.61, 7.61], [-3.93, -3.55, 8.31], [-3.93, -6.15, 9.42], [-1.96, -7.16, 10.09], [-1.96, -1.75, 10.31], [-3.93, -4.1, 10.45], [-1.96, -5.08, 11.13], [-1.96, -7.62, 12.32], [-1.96, -0.93, 13.08], [-3.93, -3.23, 13.21], [-1.96, -5.52, 13.35], [-3.93, -6.55, 14.1], [-1.96, -1.39, 15.37], [-3.93, -2.42, 16.13], [-1.96, -4.72, 16.26], [-3.93, -7.02, 16.4], [-3.93, -0.33, 17.16], [-3.92, -2.87, 18.4], [-1.97, -3.87, 19.13], [-3.92, -6.22, 19.22], [-3.91, -0.79, 19.48], [-1.96, -1.83, 20.23], [-1.98, -4.44, 21.34], [-3.97, -5.44, 21.94], [-5.92, -7.63, 22.43], [-2.01, -2.44, 22.61], [-4.02, -3.44, 22.89], [-0.0, -12.35, 6.73], [-1.97, -13.31, 7.25], [-1.96, -8.04, 7.15], [-0.0, -10.33, 7.61], [-1.96, -11.27, 8.31], [-1.96, -13.87, 9.42], [-0.0, -14.88, 10.09], [-0.0, -9.47, 10.31], [-1.96, -11.82, 10.45], [-7.85, -12.8, 11.13], [0.0, -15.34, 12.32], [-7.85, -8.65, 13.08], [-1.96, -10.94, 13.21], [0.0, -13.24, 13.35], [-1.96, -14.27, 14.1], [0.0, -9.11, 15.37], [-1.96, -10.14, 16.13], [0.0, -12.44, 16.26], [-1.96, -14.74, 16.4], [-1.96, -8.05, 17.16], [-1.97, -10.61, 18.44], [-7.83, -11.66, 19.18], [-1.96, -13.92, 19.34], [-1.98, -8.54, 19.46], [-0.01, -9.54, 20.21], [-7.81, -12.15, 21.45], [-1.89, -13.15, 22.18], [-3.91, -15.48, 22.43], [-0.02, -10.03, 22.44], [-1.88, -11.11, 23.2], [-5.89, -4.63, 6.73], [-0.0, -5.59, 7.25], [-7.85, -0.32, 7.15], [-5.89, -2.61, 7.61], [-0.0, -3.55, 8.31], [-7.85, -6.15, 9.42], [-5.89, -7.16, 10.09], [-5.89, -1.75, 10.31], [-7.85, -4.1, 10.45], [-5.89, -5.08, 11.13], [-5.89, -7.62, 12.32], [-5.89, -0.93, 13.08], [0.0, -3.23, 13.21], [-5.89, -5.52, 13.35], [-7.85, -6.55, 14.1], [-5.89, -1.39, 15.37], [-7.85, -2.42, 16.13], [-5.89, -4.72, 16.26], [0.0, -7.02, 16.4], [-7.85, -0.33, 17.16], [-0.01, -2.87, 18.4], [-5.9, -3.9, 19.05], [-0.02, -6.23, 19.23], [-0.01, -0.78, 19.48], [-5.9, -1.83, 20.14], [-5.94, -4.45, 21.23], [-0.0, -5.42, 21.96], [-1.98, -7.59, 22.56], [-5.93, -2.42, 22.33], [-0.0, -3.44, 23.03], [-3.93, -12.35, 6.73], [-5.89, -13.31, 7.25], [-5.89, -8.04, 7.15], [-3.93, -10.33, 7.61], [-5.89, -11.27, 8.31], [-5.89, -13.87, 9.42], [-3.93, -14.88, 10.09], [-3.93, -9.47, 10.31], [-5.89, -11.82, 10.45], [-3.93, -12.8, 11.13], [-3.93, -15.34, 12.32], [-3.93, -8.65, 13.08], [-5.89, -10.94, 13.21], [-3.93, -13.24, 13.35], [-5.89, -14.27, 14.1], [-3.93, -9.11, 15.37], [-5.89, -10.14, 16.13], [-3.93, -12.44, 16.26], [-5.89, -14.74, 16.4], [-5.89, -8.05, 17.16], [-5.87, -10.6, 18.45], [-3.93, -11.63, 19.27], [-5.87, -13.94, 19.39], [-5.87, -8.53, 19.48], [-3.91, -9.53, 20.3], [-3.89, -12.13, 21.57], [-5.82, -13.08, 22.46], [-7.82, -15.49, 22.53], [-3.9, -10.0, 22.72], [-5.93, -10.91, 23.09], [-0.07, -1.78, 43.88], [-3.61, -0.2, 43.88], [-7.08, -13.85, 43.57], [-1.17, -14.51, 43.55], [-2.52, -2.9, 43.55], [-2.51, -2.84, 41.5], [-1.16, -14.59, 41.5], [-2.55, -2.82, 39.46], [-1.11, -14.63, 39.46], [-7.07, -13.87, 39.46], [-3.71, -0.19, 39.29], [-7.8, -1.82, 39.29], [-1.26, -14.69, 36.66], [-2.4, -2.76, 36.66], [-0.52, -11.29, 36.5], [-7.66, -1.76, 36.5], [-3.86, -0.25, 36.49], [-3.84, -0.23, 34.45], [-7.68, -1.79, 34.45], [-3.85, -0.25, 32.4], [-7.66, -1.76, 32.4], [-0.52, -11.3, 32.4], [-2.4, -2.76, 32.24], [-1.26, -14.69, 32.24], [-7.8, -1.82, 29.61], [-3.71, -0.19, 29.61], [-7.03, -13.88, 29.39], [-1.09, -14.59, 29.55], [-2.47, -2.82, 29.36], [-2.41, -2.82, 27.29], [-1.24, -14.54, 27.51], [-2.29, -2.76, 25.2], [-1.53, -14.45, 25.52], [-7.47, -13.86, 25.16], [-3.84, -0.27, 25.56], [-7.65, -1.76, 25.5], [-5.3, -6.93, 43.88], [-0.99, -5.34, 43.88], [-4.46, -3.56, 43.57], [-6.4, -4.22, 43.55], [-7.75, -8.05, 43.55], [-7.75, -7.99, 41.5], [-6.39, -4.3, 41.5], [-7.78, -7.97, 39.46], [-6.35, -4.34, 39.46], [-4.45, -3.58, 39.46], [-1.09, -5.33, 39.29], [-5.18, -6.97, 39.29], [-6.49, -4.4, 36.66], [-7.64, -7.91, 36.66], [-5.76, -1.0, 36.5], [-5.04, -6.9, 36.5], [-1.24, -5.4, 36.49], [-1.22, -5.38, 34.45], [-5.06, -6.93, 34.45], [-1.24, -5.39, 32.4], [-5.04, -6.91, 32.4], [-5.76, -1.0, 32.4], [-7.64, -7.91, 32.24], [-6.49, -4.4, 32.24], [-5.18, -6.97, 29.61], [-1.09, -5.33, 29.61], [-4.37, -3.56, 29.48], [-6.29, -4.28, 29.55], [-7.84, -8.02, 29.57], [-7.85, -8.05, 27.53], [-6.23, -4.28, 27.51], [-7.77, -8.11, 25.53], [-6.17, -4.3, 25.5], [-4.24, -3.6, 25.34], [-0.85, -5.33, 25.33], [-5.24, -7.01, 25.5], [-2.68, -12.08, 43.88], [-6.23, -10.49, 43.88], [-1.85, -8.7, 43.57], [-3.79, -9.36, 43.55], [-5.13, -13.2, 43.55], [-5.13, -13.13, 41.5], [-3.77, -9.44, 41.5], [-5.16, -13.11, 39.46], [-3.73, -9.48, 39.46], [-1.83, -8.72, 39.46], [-6.33, -10.48, 39.29], [-2.56, -12.12, 39.29], [-3.88, -9.54, 36.66], [-5.02, -13.05, 36.66], [-3.14, -6.15, 36.5], [-2.43, -12.05, 36.5], [-6.47, -10.54, 36.49], [-6.46, -10.52, 34.45], [-2.44, -12.08, 34.45], [-6.47, -10.54, 32.4], [-2.42, -12.06, 32.4], [-3.14, -6.15, 32.4], [-5.02, -13.05, 32.24], [-3.87, -9.54, 32.24], [-2.57, -12.12, 29.61], [-6.33, -10.48, 29.61], [-1.89, -8.74, 29.49], [-3.79, -9.47, 29.33], [-5.14, -13.17, 29.13], [-5.42, -13.29, 27.08], [-3.74, -9.44, 27.27], [-5.48, -13.28, 24.93], [-3.86, -9.53, 25.16], [-1.87, -8.77, 25.27], [-6.44, -10.57, 25.68], [-2.81, -12.08, 25.6]], "largest_force_eV_per_A": 0.059}, "run_times": ["structure search with the learned potential PET-MAD and D3 (228 atoms): 371 s on 16 vCPUs (AMD EPYC).", "r²SCAN+rVV10 potentials and edges of a bulk crystal in our DFT code, 2 runs (5 to 12 atoms): 6 to 9 s each on 16 vCPUs (AMD EPYC, Intel Xeon).", "HSE06 band edges of a bulk crystal in our DFT code (5 atoms): 87 s on 16 vCPUs (Intel Xeon).", "HSE06 band edges of a bulk crystal in our DFT code (12 atoms): 18 s on 16 vCPUs (AMD EPYC).", "r²SCAN+rVV10 relaxation of a slab in our DFT code, 3 runs (108 to 228 atoms): 202 to 3,361 s each on 16 vCPUs (Intel Xeon).", "r²SCAN+rVV10 single point of a slab in our DFT code (228 atoms): 369 s on 60 vCPUs (Intel Xeon).", "r²SCAN+rVV10 single point of a slab in our DFT code, 2 runs (108 to 120 atoms): 105 to 163 s each on 16 vCPUs (Intel Xeon)."]}